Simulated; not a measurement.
{"series": "Adsorption of compounds of W on AlN(0001), with NH₂ on three in four of the top Al atoms and NH₃ on the rest", "what_changes": "the ligands", "about": "These values are gathered from the members' own records, and the series may have further members that aren't given here. A pair of members is compared in the methods that have both. The methods disagree on it if two put it in opposite orders, each by more than any stated margin, and it's otherwise too close to tell if one is within that margin. Signs are counted likewise. A percentage is null where the mean size is within the margin. Agreement between methods doesn't show that they're right.", "quantities": [{"quantity": "adsorption energy, in eV", "methods_and_checks": ["Plane-wave PAW DFT, with one adsorbate in a periodic slab's cell. A learned potential proposed the poses, r²SCAN+rVV10 relaxed the best, and the other functionals took its lowest structure, which they relaxed again on metals and left as it was elsewhere, so another form may be lower in them. Each value is for the lowest structure found in which the adsorbate stays whole, counted from the clean slab and the free adsorbate, and is negative for binding. A member that reacted in every start, or in effect in its lowest structure, is missing. Reactions weren't searched for and no barrier was calculated, so a member with no remark on a lower product may be only metastable too. Members can also differ in their cell, as each one's coverage shows, and unlike surfaces in their slab's thickness and in how fully they're ended."], "members": [{"member": "WCl5", "note": "1.0 per nm²; W bonded to the surface's N at 1.85 Å, hydrogen-bonded, with 2 N–H bonds of the slab opened; its class is unchecked against measurements; its own record has a doubt", "r²SCAN+rVV10": -1.4, "rev-vdW-DF2": -1.19, "RPBE-D3": -1.51, "HSE06-D3": -1.79}, {"member": "WF6", "note": "1.0 per nm²; W bonded to the surface's N at 1.82 Å, hydrogen-bonded, with 2 N–H bonds of the slab opened; its class is unchecked against measurements", "r²SCAN+rVV10": -1.22, "rev-vdW-DF2": -0.87, "RPBE-D3": -0.79, "HSE06-D3": -1.27, "ωB97M-V": -1.14}, {"member": "W(CO)6", "note": "1.0 per nm²; no bond to the surface; its class is unchecked against measurements", "r²SCAN+rVV10": -0.49, "rev-vdW-DF2": -0.37, "RPBE-D3": -0.49, "HSE06-D3": -0.52, "ωB97M-V": -0.55}], "agreement": {"margin": 0.05, "all methods": {"on_each_member's_sign": {"agree": 3, "disagree": 0}, "on_each_pair's_order": {"agree": 3, "disagree": 0}}, "rev-vdW-DF2 against r²SCAN+rVV10": {"on_each_member's_sign": {"agree": 3, "disagree": 0}, "on_each_pair's_order": {"agree": 3, "disagree": 0}, "mean_difference": 0.227, "mean_absolute_difference_as_percent_of_the_mean_size": 21.9, "mean_absolute_difference_in_changes_between_members_as_percent_of_their_mean_size": 25.3}, "RPBE-D3 against r²SCAN+rVV10": {"on_each_member's_sign": {"agree": 3, "disagree": 0}, "on_each_pair's_order": {"agree": 3, "disagree": 0}, "mean_difference": 0.107, "mean_absolute_difference_as_percent_of_the_mean_size": 17.4, "mean_absolute_difference_in_changes_between_members_as_percent_of_their_mean_size": 59.3}, "HSE06-D3 against r²SCAN+rVV10": {"on_each_member's_sign": {"agree": 3, "disagree": 0}, "on_each_pair's_order": {"agree": 3, "disagree": 0}, "mean_difference": -0.157, "mean_absolute_difference_as_percent_of_the_mean_size": 15.1, "mean_absolute_difference_in_changes_between_members_as_percent_of_their_mean_size": 39.6}, "ωB97M-V against r²SCAN+rVV10": {"on_each_member's_sign": {"agree": 2, "disagree": 0}, "on_each_pair's_order": {"agree": 1, "disagree": 0}, "mean_difference": 0.01, "mean_absolute_difference_as_percent_of_the_mean_size": 8.2, "mean_absolute_difference_in_changes_between_members_as_percent_of_their_mean_size": 19.2}}}]}